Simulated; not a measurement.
{"formula": "FrRb4Au5", "space_group": "P4/mmm", "property": "orbital make-up of the electronic states", "method": {"name": "r²SCAN, with Löwdin's projections of the states", "program": "our DFT code", "known_error": "In our tests on 61 crystals, our DFT code and VASP agreed within 0.05 eV on a centre and 1 point on a share nine times in ten, but another choice of orbitals often changes a share by 10 to 60% of itself, and typically moves a centre by 0.1 eV, or by 0.3 for an early metal's d and 0.7 for a metal's p."}, "notes": ["Our DFT code projects the states on free atoms' orbitals, made orthogonal by Löwdin's method, and our own script averages over energy, so counts and shares are approximate.", "A shell's centre is the mean energy of the middle 80% of its filled states, over all its element's atoms, and its marks are the means around their 10% and 90% points. Its count includes its share of the bonds, so a formally empty shell has one too.", "Energies are from the valence-band top, and states are counted down to −12 eV, or −17 for Rb 4p. A shell may have gaps between its marks, so its centre is a mean and needn't be a level. Weight in a distant band can pull a mark far out, and the centre too.", "The shares of the highest filled and the lowest empty state are means over any states that are degenerate with them. Those within 0.3 eV can differ, since a flatter band nearby can outweigh that state.", "These states are calculated without spin–orbit coupling, which would split Au 5d and Rb 4p.", "The remaining notes are on the crystal's structure and ground state.", "Nearly all the compounds of Fr from which the hull is built are copies of like elements' compounds, so a missing competing phase is likelier than usual.", "In an intermetallic compound, boride, carbide or silicide of a transition metal, the gap in r²SCAN can be too wide as well as too narrow."], "caution": "Some of these results are doubtful; see the notes after them.", "structure": {"cell": {"a": 4.152, "c": 20.67}, "sites": [["Fr", "1a", 0, 0, 0], ["Rb", "2g", 0, 0, 0.2065], ["Rb", "2g", 0, 0, 0.402], ["Au", "1d", 0.5, 0.5, 0.5], ["Au", "2h", 0.5, 0.5, 0.111], ["Au", "2h", 0.5, 0.5, 0.3039]], "relaxed_in": "r²SCAN", "starting_structure": "a guess, made by putting other elements into another crystal's structure, with its cell estimated from like compounds, by learned potentials and a fit to DFT's volumes"}, "values": {"filled_shells": {"Rb 4p": {"electrons_per_atom": 6.0, "centre_eV": -11.51, "lower_mark_eV": -11.7, "upper_mark_eV": -11.3}, "Au 5d": {"electrons_per_atom": 9.9, "centre_eV": -2.66, "lower_mark_eV": -2.9, "upper_mark_eV": -2.4}}, "shares_within_0.3_eV_of_the_valence_band_top_percent": {"the rest": 100}, "shares_within_0.3_eV_of_the_conduction_band_bottom_percent": {"Au 5d": 1, "the rest": 99}, "shares_of_the_highest_filled_state_percent": {"the rest": 100}, "shares_of_the_lowest_empty_state_percent": {"the rest": 100}}, "ground_state": {"method": "r²SCAN", "program": "our DFT code", "energy_above_hull_meV_per_atom": 23, "magnetic_order": "none"}, "notes_on_the_results": {"notes": ["The highest energy at which Rb 4p holds most of the states is −11.27 eV, and the next band begins 2.40 eV above that.", "The rest of the states lies in shells that aren't named, such as most elements' outer s, or in no orbital, as between the atoms. At the valence-band top and conduction-band bottom it is so large that the named shells are a poor description. Most metals' empty p shells aren't projected on, so their neighbours' counts and shares take in part of that weight."]}, "run_times": {"this_property": ["Our DFT code, r²SCAN single point with density of states (10 atoms, 147 k-points, 588-point k-mesh for the density of states): 24 s on 16 vCPUs (Intel Xeon)."]}}